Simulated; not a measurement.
{"formula": "Mg3MnIr2", "space_group": "Fd-3m", "property": "magnetic ground state among collinear orders", "method": {"name": "r²SCAN", "program": "dft", "known_error": "On metals of V to Ni other than oxides and halides in our tests, it told rightly whether a magnet has a net moment or is an antiferromagnet in 82 of 96, made strong magnets' net moments 14% too large on average, and gave moments to 13 of 22 that have no magnetic order. Its competing phases and elements may have used any of our builds. Put on one zero, their energies agreed within 0.13 meV per atom in nine of ten, but about one magnetic run in fifty ended in another state."}, "notes": ["The moments are spins alone, and a site's is that within a sphere whose radius is about 0.4 of its atom's shortest bond.", "The values with spin–orbit coupling rest on a further run, with no atom moved and the spins started along c. All the others leave it out.", "Plain r²SCAN's moments in the antiferromagnetic metals that we tested were about right where the measured ones are large, but 1 to 2 μB too high where those are about 2 μB or less. Plain r²SCAN also gives moments, small or large, to many metals that have no magnetic order."], "caution": "Some of these results are doubtful; see the notes after them.", "structure": {"origin_choice": 2, "cell": {"a": 11.76}, "sites": [["Mg", "48f", 0.423, 0.125, 0.125], ["Mn", "16c", 0, 0, 0], ["Ir", "32e", 0.2092, 0.2092, 0.2092]], "relaxed_in": "r²SCAN", "starting_structure": "a guess, made by putting other elements into another crystal's structure, and relaxing or resizing it with learned potentials"}, "values": {"magnetic_order": "antiferromagnetic", "kind_of_order_is_decided_in_this_method": true, "net_moment_μB_per_formula_unit": 0.0, "site_moments_μB": {"Mn": [3.35, -3.35]}, "with_spin_orbit": {"sizes_of_spin_moments_μB": {"Mn": 3.34}}, "without_it_on_the_same_k_points": {"sizes_of_spin_moments_μB": {"Mn": 3.35}}, "list_of_orders": [{"order": "the ground state's order (spins opposed in 2/3 of the Mn–Mn pairs at 4.15 Å and 1/3 at 7.19 Å)", "energy_meV_per_magnetic_atom": -201}, {"order": "spins opposed in 2/3 of the Mn–Mn pairs at 4.15 Å and 2/3 at 7.19 Å", "energy_meV_per_magnetic_atom": -188}, {"order": "spins opposed in half of the Mn–Mn pairs at 4.15 Å and half at 7.19 Å", "energy_meV_per_magnetic_atom": -140}, {"order": "spins opposed in 1/3 of the Mn–Mn pairs at 4.15 Å and 2/3 at 7.19 Å", "energy_meV_per_magnetic_atom": -88}, {"order": "parallel spins", "energy_meV_per_magnetic_atom": 0}]}, "ground_state": {"method": "r²SCAN", "program": "dft", "energy_above_hull_meV_per_atom": 0}, "notes_on_the_results": {"notes": ["By their coarse meshes of k-points, the list's energies can be several meV off.", "Spins are opposed in 2/3 of the Mn–Mn pairs at 4.16 Å.", "This is the lowest state found from five collinear starts. The list's distances and energies, per Mn, are from rougher runs with fewer k-points, on the structure relaxed from parallel spins. With the two compared states relaxed and with the full k-points, this state lies 201 meV per Mn below parallel spins."]}}